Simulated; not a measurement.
{"formula": "Ag2MnP2S6", "space_group": "C2/c", "property": "altermagnetism and spin splitting", "method": {"name": "r²SCAN+rVV10", "program": "dft", "known_error": "Its classing of a given order agreed with a second analysis for all 137 antiferromagnets in our tests, so it is as sure as the calculated order and structure."}, "notes": ["The remaining notes are on the crystal's structure and ground state.", "Without a U, the gap in r²SCAN+rVV10 of a compound with moments on an open d shell can be several times too narrow.", "r²SCAN+rVV10 can choose the wrong magnetic order, or give one to a crystal that really has none."], "structure": {"cell": {"a": 6.319, "b": 10.925, "c": 13.271, "beta": 98.62}, "sites": [["Ag", "8f", 0.0413, 0.082, 0.3657], ["Mn", "4e", 0, 0.4176, 0.25], ["P", "8f", 0.0301, 0.2507, 0.8355], ["S", "8f", 0.064, 0.4179, 0.62], ["S", "8f", 0.1505, 0.1127, 0.6179], ["S", "8f", 0.1506, 0.2777, 0.1231]], "relaxed_in": "r²SCAN+rVV10", "starting_structure": "a guess, made by putting other elements into another crystal's structure, and relaxing or resizing it with learned potentials"}, "values": {"is_altermagnet": false, "largest_spin_moment_within_a_sphere_μB": 4.33}, "ground_state": {"method": "r²SCAN+rVV10", "program": "dft", "energy_above_hull_meV_per_atom": 0, "magnetic_order": "antiferromagnetic"}, "notes_on_the_results": {"notes": ["In the calculated order, spins are opposed in 2/3 of the Mn–Mn pairs at 6.31 Å and in none at 6.88 Å. The real crystal's pattern can be another.", "It isn't an altermagnet, since a translation takes one spin's atoms to the other's, which makes the two spins' bands the same at every k-point. None of the orders that were searched is one."]}}